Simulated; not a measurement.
{"series": "Selective deposition: Ru(EtCp)₂ [bis(ethylcyclopentadienyl)ruthenium] on a layer of iPrOH [isopropanol] on each surface", "what_changes": "the surface", "about": "These values are gathered from the members' own records, and the series may have further members that aren't given here. A pair of members is compared in the methods that have both. The methods disagree on it if two put it in opposite orders, each by more than any stated margin, and it's otherwise too close to tell if one is within that margin. Signs are counted likewise. A percentage is null where the mean size is within the margin. Agreement between methods doesn't show that they're right.", "quantities": [{"quantity": "the whole precursor's adsorption energy on the full layer, in eV", "methods_and_checks": ["Plane-wave PAW DFT on slabs in the DFT code. Learned potentials proposed the structures, r²SCAN+rVV10 converged them, and any other method is a single point on those. Energies have no zero-point terms. Each member has the fastest of its searched reactions, by transition-state theory at 250 °C and 10 Pa, so the sort can change along the series. A product can fall back until its by-product leaves, or until a further step uses it up, which is assumed to take a second. An H atom that splits off an arriving molecule on a metal is assumed not to return. The layer is one packing in a small periodic cell, on an ideal slab, and a missing molecule repeats in every cell. A real layer has a range of gaps, and boundaries and dirt, and can spread aside to make room. A co-reactant can also change it, as by hydrolysing a silane's remaining ligands. So these numbers don't say whether a real film grows. No barrier in a layer has been checked against a measurement. Forty cases on layers were searched again, from another seed and with twice the effort. In r²SCAN+rVV10, 76 bound states moved by 0.06 eV on average (5% of the binding), and three were lower by 0.2 to 0.9 eV. 126 reactions' tops moved by 0.15 eV (13% of their mean distance from the gas's level): 12 were lower by 0.2 to 1.3 eV, and 14 higher by 0.2 to 1.0. So the fastest rate at 250 °C moved over a hundredfold on 17 of 75 faces. Both searches share their potentials and their rules for sites, and can miss the same path. These are calculated steps on ideal slabs, and no forecast of whether or where a film grows, even where the methods agree. A rule that we built on such steps called 22 of 50 published cases of selective deposition rightly (44%), where always saying “no selectivity” gets 25."], "members": [{"member": "bare Cu(111)", "r²SCAN+rVV10": -0.62, "rev-vdW-DF2": -0.56, "optB88-vdW": -0.79}, {"member": "bare TiN(100)", "r²SCAN+rVV10": -0.63, "rev-vdW-DF2": -0.56, "optB88-vdW": -0.81}]}, {"quantity": "the energy of the fastest reaction's top on the full layer, from the reactants, in eV"}, {"quantity": "the whole precursor's adsorption energy on the layer with one molecule missing, in eV", "methods_and_checks": ["Plane-wave PAW DFT on slabs in the DFT code. Learned potentials proposed the structures, r²SCAN+rVV10 converged them, and any other method is a single point on those. Energies have no zero-point terms. Each member has the fastest of its searched reactions, by transition-state theory at 250 °C and 10 Pa, so the sort can change along the series. A product can fall back until its by-product leaves, or until a further step uses it up, which is assumed to take a second. An H atom that splits off an arriving molecule on a metal is assumed not to return. The layer is one packing in a small periodic cell, on an ideal slab, and a missing molecule repeats in every cell. A real layer has a range of gaps, and boundaries and dirt, and can spread aside to make room. A co-reactant can also change it, as by hydrolysing a silane's remaining ligands. So these numbers don't say whether a real film grows. No barrier in a layer has been checked against a measurement. Forty cases on layers were searched again, from another seed and with twice the effort. In r²SCAN+rVV10, 76 bound states moved by 0.06 eV on average (5% of the binding), and three were lower by 0.2 to 0.9 eV. 126 reactions' tops moved by 0.15 eV (13% of their mean distance from the gas's level): 12 were lower by 0.2 to 1.3 eV, and 14 higher by 0.2 to 1.0. So the fastest rate at 250 °C moved over a hundredfold on 17 of 75 faces. Both searches share their potentials and their rules for sites, and can miss the same path. These are calculated steps on ideal slabs, and no forecast of whether or where a film grows, even where the methods agree. A rule that we built on such steps called 22 of 50 published cases of selective deposition rightly (44%), where always saying “no selectivity” gets 25."], "members": [{"member": "bare Cu(111)", "r²SCAN+rVV10": -1.04, "rev-vdW-DF2": -0.83, "optB88-vdW": -1.14}, {"member": "bare TiN(100)", "r²SCAN+rVV10": -0.69, "rev-vdW-DF2": -0.68, "optB88-vdW": -0.98}]}, {"quantity": "the energy of the fastest reaction's top on the layer with one molecule missing, from the reactants, in eV"}]}